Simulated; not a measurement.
{"material": "amorphous Si₅₅La₂₅Sr₂₀ oxynitride with 19% N", "family": "silicate, aluminate and oxynitride glasses", "design": {"Al": 0, "Mg": 0, "Sr": 20, "La": 25, "Y": 0, "Sc": 0, "Ta": 0, "Ti": 0, "nitrogen": 19}, "nominal_atomic_percent": {"Si": 21.74, "La": 9.88, "Sr": 7.91, "O": 48.98, "N": 11.49}, "method": "One small cell of this glass, which a learned potential quenched from the melt. r²SCAN in the DFT code relaxed the atoms without spin, in a cell whose volume the potential had set, and HSE06 was run on the result. A gap lies between a cell's highest filled and lowest empty levels at Γ, so tail and defect states count. The formation energy is from the elements' crystals and O₂ and N₂ molecules, with no correction. The quench is many orders of magnitude faster than any real melt's, and the glass has no hydrogen or pores, so a deposited film may be denser or lighter. This composition may crystallise, unmix or lose nitrogen when it is really melted.", "check_against_measurements": "None of these values has been checked against measurements.", "atoms_in_the_cell": {"La": 9, "N": 9, "O": 40, "Si": 17, "Sr": 6}, "shows_crystalline_order": false, "formation_energy_ev_per_atom": -2.883, "r2scan_gap_ev": 3.607, "hse06_gap_ev": 4.48, "relaxation": {"converged": true, "steps": 7, "energy_change_ev": -0.102, "largest_force_left_ev_per_angstrom": 0.059}, "structure_from_the_learned_potential": {"cubic_cell_side_angstrom": 10.596, "positions_angstrom": {"La": [[10.294, 5.48, 2.902], [9.464, 8.636, 5.564], [0.292, 1.577, 8.442], [4.085, 9.375, 9.19], [7.28, 5.405, 4.877], [5.755, 9.725, 4.393], [0.761, 8.808, 0.799], [2.341, 5.727, 9.635], [6.493, 6.661, 8.315]], "N": [[0.488, 7.144, 9.665], [1.982, 1.483, 2.428], [8.404, 5.978, 9.801], [7.298, 0.627, 0.256], [1.111, 9.535, 3.328], [9.651, 2.574, 6.55], [5.226, 2.35, 1.255], [6.649, 9.238, 8.998], [7.573, 1.309, 8.063]], "O": [[7.204, 2.064, 5.49], [5.418, 10.241, 2.138], [4.986, 1.503, 4.423], [7.484, 4.104, 7.106], [3.767, 8.606, 4.28], [3.57, 4.066, 5.68], [6.041, 6.798, 6.137], [5.304, 1.973, 9.265], [4.36, 4.341, 10.158], [7.152, 1.414, 2.906], [9.279, 3.554, 3.945], [7.577, 3.303, 10.035], [7.845, 8.756, 3.669], [2.577, 10.368, 7.698], [2.196, 0.548, 5.198], [7.636, 9.741, 6.313], [4.093, 7.162, 8.568], [9.667, 7.678, 2.058], [0.497, 0.897, 0.217], [8.971, 7.482, 7.753], [1.775, 5.342, 7.129], [1.036, 3.663, 5.073], [7.547, 6.33, 2.685], [10.132, 3.776, 9.298], [4.254, 5.705, 2.701], [10.539, 1.324, 4.163], [1.722, 8.541, 5.748], [2.764, 7.28, 0.96], [9.448, 6.32, 5.018], [2.01, 2.734, 7.409], [9.107, 8.938, 10.024], [2.82, 2.19, 10.409], [0.145, 10.331, 6.791], [2.705, 10.227, 0.339], [9.217, 4.211, 1.192], [1.834, 5.001, 1.838], [7.247, 8.485, 1.06], [6.165, 3.773, 3.667], [1.978, 6.932, 3.548], [5.289, 10.337, 7.097]], "Si": [[1.383, 0.574, 3.693], [6.379, 2.256, 4.115], [6.12, 0.962, 1.605], [8.918, 4.394, 10.198], [2.834, 6.249, 2.218], [1.681, 10.094, 6.402], [7.985, 2.556, 6.844], [2.173, 8.502, 4.092], [4.384, 2.748, 10.465], [6.969, 1.834, 9.588], [8.066, 7.836, 2.342], [7.566, 9.497, 10.396], [2.059, 1.069, 0.802], [2.097, 3.948, 6.345], [6.846, 10.277, 7.611], [10.221, 2.736, 4.983], [9.443, 7.338, 9.344]], "Sr": [[3.648, 6.623, 5.968], [9.429, 1.893, 1.877], [4.198, 1.796, 6.776], [9.932, 5.219, 7.243], [3.534, 3.314, 3.249], [6.191, 4.848, 1.355]]}}, "structure_relaxed_by_dft": {"cubic_cell_side_angstrom": 10.596, "positions_angstrom": {"La": [[10.287, 5.501, 2.89], [9.455, 8.639, 5.567], [0.305, 1.59, 8.461], [4.107, 9.395, 9.223], [7.287, 5.417, 4.852], [5.741, 9.701, 4.368], [0.779, 8.779, 0.783], [2.368, 5.729, 9.649], [6.514, 6.642, 8.275]], "N": [[0.493, 7.107, 9.633], [1.952, 1.505, 2.439], [8.429, 5.965, 9.75], [7.285, 0.626, 0.24], [1.119, 9.538, 3.316], [9.642, 2.612, 6.562], [5.21, 2.333, 1.287], [6.66, 9.246, 8.98], [7.525, 1.324, 8.041]], "O": [[7.216, 2.067, 5.473], [5.431, 10.222, 2.12], [4.994, 1.485, 4.413], [7.468, 4.123, 7.076], [3.758, 8.563, 4.282], [3.576, 4.059, 5.694], [6.045, 6.812, 6.112], [5.274, 1.952, 9.279], [4.373, 4.318, 10.184], [7.168, 1.409, 2.9], [9.32, 3.546, 3.936], [7.541, 3.312, 10.01], [7.831, 8.747, 3.661], [2.59, 10.38, 7.705], [2.227, 0.522, 5.195], [7.626, 9.76, 6.288], [4.12, 7.174, 8.588], [9.66, 7.687, 2.049], [0.485, 0.88, 0.229], [8.969, 7.502, 7.743], [1.792, 5.348, 7.137], [1.049, 3.666, 5.104], [7.545, 6.335, 2.641], [10.097, 3.724, 9.313], [4.232, 5.716, 2.727], [10.559, 1.313, 4.214], [1.708, 8.54, 5.757], [2.776, 7.285, 0.96], [9.457, 6.329, 5.03], [2.021, 2.744, 7.43], [9.131, 8.939, 10.011], [2.801, 2.207, 10.45], [0.155, 10.348, 6.806], [2.714, 10.236, 0.357], [9.181, 4.2, 1.188], [1.83, 5.018, 1.836], [7.264, 8.504, 1.043], [6.156, 3.763, 3.663], [1.922, 6.95, 3.526], [5.283, 10.327, 7.081]], "Si": [[1.392, 0.568, 3.704], [6.382, 2.244, 4.101], [6.13, 0.953, 1.61], [8.898, 4.381, 10.195], [2.821, 6.26, 2.227], [1.689, 10.095, 6.411], [7.973, 2.576, 6.833], [2.161, 8.503, 4.097], [4.376, 2.73, 10.488], [6.943, 1.841, 9.576], [8.064, 7.841, 2.331], [7.589, 9.5, 10.375], [2.042, 1.063, 0.817], [2.116, 3.958, 6.367], [6.833, 10.279, 7.585], [10.239, 2.74, 5.005], [9.456, 7.344, 9.323]], "Sr": [[3.646, 6.64, 5.998], [9.473, 1.91, 1.927], [4.201, 1.794, 6.771], [9.947, 5.215, 7.271], [3.522, 3.317, 3.252], [6.17, 4.821, 1.37]]}}, "run_times": ["a learned potential's quench at 7 K/ps in LAMMPS, 4 melts to a run, 4 runs (400 to 402 atoms): 4,209 to 4,425 s each on 4 vCPUs (AMD EPYC).", "a learned potential's quench of 6 small cells in LAMMPS (81 atoms): 283 s on 4 vCPUs (AMD EPYC).", "r²SCAN relaxation, 6 runs (76 to 81 atoms): 34 to 66 s each on 16 vCPUs (AMD EPYC, Intel Xeon).", "r²SCAN single point, 6 runs (76 to 81 atoms): 8 to 17 s each on 16 vCPUs (AMD EPYC, Intel Xeon).", "HSE06 single point, 6 runs (76 to 81 atoms): 17 to 47 s each on 16 vCPUs (Intel Xeon)."]}